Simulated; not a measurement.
{"material": "P6₃/mmc C(0001) on P4₁2₁2 TeO₂(100)", "family": "metals on semiconductors and insulators", "design": {"substrate": "TeO2", "film": "C P6_3/mmc", "fit": 1}, "method": "One abrupt interface between two stoichiometric slabs in vacuum, at 0 K, with the film strained to the substrate. Indices are on the axes of each space group's standard setting. Each crystal was relaxed beforehand in r²SCAN+rVV10 in VASP. The learned potential PET-MAD ranked its faces and endings, and with D3 chose the arrangement, and but for magnetic metals and some other magnets set the film's thinning and inner displacements and each slab's far face, which DFT holds as they are. r²SCAN+rVV10 in our DFT code (PAW, 480 eV, dipole correction) relaxed up to 6 Å on each side of the interface, and the same atoms of each slab alone, for up to three pairs of endings. The values are those of the pair with the highest work of separation less the cost of its two cuts, which is the potential's less what the bare slabs gain in DFT. Band edges are those of the unstrained bulk crystals in HSE06, plus any spin–orbit shift from r²SCAN in VASP, lined up by the atoms' potentials in each slab's middle, and followed to the interface along any field there.", "check_against_measurements": {"summary": "The barriers were compared with published measurements on 249 pairs, whatever face was measured and with a pair's two barriers related by its measured gap, and were 0.45 eV off for electrons and 0.53 for holes (root mean square), with the largest misses on wide gaps. Their differences between two substrates under one metal beat predicting none, though for electrons only narrowly without the gaps of over 5 eV, but those between two metals on one substrate didn't: they were 0.44 eV off against 0.38, though 70% of those measured at 0.2 eV or more had the right sign. The works were compared with those of 62 pairs, mostly from liquid drops on ceramics or glass and then raised by 28% (the median by which the solid metals' calculated surface energies exceed their liquids' measured surface tensions), and were 0.76 J/m² too high on average, most of all on nitrides, SiC and diamond, and their differences were worse than predicting none (1.04 against 0.54 J/m²). The dipole is unchecked. Where two metals' barriers were calculated to differ by 0.65 eV or more, the measured difference was typically a third of that, so a ranking of metals is the calculation's, and may not hold in real contacts. The 25 electron barriers that were calculated at 0.6 eV or less, with 1.5 eV or more for holes, were 0.5 eV too low on average. About a fifth of the library was added after this comparison: most of its magnets, ordered alloys and semimetals, every crystal of over 24 atoms, and those with Pr, Nd or a noble gas. Eleven electron barriers with those metals, seven of them Cr's, were then 0.77 eV off, or 0.43 without Cr on BN, which was 2.2 eV too low. Three more were stopped unfinished.", "properties": {"electron barrier": {"bar": "missed, with an error in a change of substrate of 0.63 eV, against a bar of 0.40 and 1.31 for predicting no change", "least_change_taken_as_resolved": "0.65 eV"}, "hole barrier": {"bar": "missed, with an error in a change of substrate of 0.80 eV, against a bar of 0.40 and 1.71 for predicting no change", "least_change_taken_as_resolved": "0.8 eV"}}, "failed": {"a barrier's change between two metals on one substrate": "an error of 0.44 eV, against a bar of 0.40 and 0.38 for predicting no change", "work of separation": "an error in a change of 1.04 J/m², against a bar of 0.45 and 0.54 for predicting no change"}}, "known_limit": "Against measurements of liquid metals on crystals with a gap, this method's works of separation did worse than predicting no change. They are those of ideal, clean faces, and can be many times the measured ones, above all on diamond, SiC and nitrides.", "warnings": ["Nothing tests how far the two crystals would react in time, or whether this interface could be grown. Other faces, endings or oxygen contents can give very different values."], "caution": "Some of these results are doubtful; see the notes after them.", "substrate": {"formula": "TeO2", "space_group": "P4_12_12", "lattice_lengths_A": [4.776, 4.776, 7.6], "face": "(100)", "cells_in_the_ending": 1, "outer_planes_before_relaxing": "Te, O at 0.5 Å, O₂ at 1.1 Å, O at 1.6 Å (the cut goes through a plane of Te₂, and leaves it partly filled, with Te)", "on_the_relaxed_bare_face": "each element's outermost atom lies at a depth of 0.0 Å for Te and 0.2 Å for O", "hse06_gap_eV": 4.13, "r2scan_rvv10_gap_without_spin_orbit_coupling_eV": 3.46, "spin_orbit_coupling_included": true, "bare_ionisation_energy_eV": 6.53, "bare_electron_affinity_eV": 2.41}, "film": {"formula": "C", "space_group": "P6_3/mmc", "lattice_lengths_A": [2.456, 2.456, 6.64], "face": "(0001)", "cells_in_the_ending": 1, "outer_planes_before_relaxing": "C₂, C₂ at 3.3 Å", "note": "The lattice lengths are the unstrained crystal's, and the bare levels the strained film's.", "bare_work_function_eV": 4.17}, "fit": "14 cells of C(0001) on 2 of TeO₂(100), with [11-20] along [010], in 72.6 Å² and 208 atoms; the film is strained by +4.4% and −5.0% in the plane and −0.1% along its normal", "values": {"electron_barrier_eV": 1.96, "hole_barrier_eV": 2.17, "work_of_separation_J_per_m2": 0.23, "shortest_distance_across_A": 3.33, "interface_dipole_eV": -0.19}, "standard_errors": {}, "definitions": {"electron_barrier_eV": "The substrate's conduction edge less the Fermi level.", "hole_barrier_eV": "The Fermi level less the substrate's valence edge.", "work_of_separation_J_per_m2": "The energy to part the interface into two relaxed slabs, with the film still strained.", "shortest_distance_across_A": "The shortest distance between an atom of the substrate and one of the film.", "interface_dipole_eV": "How far joining raises the film's levels against the substrate's, from where a common vacuum level puts them."}, "search": ["the learned potential PET-MAD, with D3's dispersion, relaxed 32 placings, and has a work of separation of 0.19 J/m² for this one", "TeO₂ ends, before relaxing and in one cell of its face, in Te, O at 0.5 Å, O₂ at 1.1 Å, O at 1.6 Å (the cut goes through a plane of Te₂, and leaves it partly filled, with Te)", "C ends, before relaxing and in one cell of its face, in C₂, C₂ at 3.3 Å"], "other_endings": [], "bonding": "shortest distance across 3.33 Å (C–Te, the film's atom first); contacts within 1.17 times their covalent radii and 0.7 Å of both atoms' shortest: none", "structure": {"cell_A": [[4.776, 0.0, 0.0], [0.0, 15.2, 0.0], [0.0, 0.0, 46.08]], "symbols": "Te O O O O Te Te O O O O Te Te O O O O Te Te O O O O Te Te O O O O Te Te O O O O Te Te O O O O Te Te O O O O Te Te O O O O Te Te O O O O Te Te O O O O Te Te O O O O Te Te O O O O Te Te O O O O Te Te O O O O Te Te O O O O Te C C C C C C C C C C C C C C C C C C C C C C C C C C C C C C C C C C C C C C C C C C C C C C C C C C C C C C C C C C C C C C C C C C C C C C C C C C C C C C C C C C C C C C C C C C C C C C C C C C C C C C C C C C C C C C C C", "substrate_atoms": 96, "positions_from_the_learned_potential_A": [[4.68, 15.11, 6.87], [3.18, 6.4, 7.04], [1.65, 4.14, 7.84], [4.06, 1.51, 7.6], [0.88, 6.99, 8.43], [2.24, 5.55, 8.82], [2.48, 2.03, 9.08], [3.62, 3.41, 9.66], [0.72, 5.25, 10.26], [3.12, 0.58, 10.17], [1.24, 2.41, 10.72], [0.12, 3.82, 11.33], [4.64, 0.01, 11.49], [3.52, 6.19, 12.04], [1.73, 4.29, 12.59], [4.12, 1.41, 12.66], [1.16, 7.11, 13.16], [2.28, 5.7, 13.71], [2.5, 1.9, 13.93], [3.62, 3.31, 14.48], [0.66, 5.21, 14.97], [3.04, 0.49, 15.05], [1.23, 2.39, 15.55], [0.11, 3.8, 16.1], [4.67, 0.0, 16.32], [3.54, 6.19, 16.86], [1.73, 4.29, 17.36], [4.12, 1.41, 17.44], [1.16, 7.11, 17.94], [2.28, 5.7, 18.49], [2.5, 1.9, 18.7], [3.62, 3.31, 19.25], [0.66, 5.21, 19.75], [3.04, 0.49, 19.83], [1.27, 2.39, 20.39], [0.14, 3.82, 20.93], [4.65, 0.03, 21.11], [3.59, 6.21, 21.69], [1.66, 4.42, 22.24], [4.02, 1.45, 22.17], [1.21, 7.27, 22.7], [2.32, 5.86, 23.32], [2.55, 1.81, 23.63], [3.96, 3.23, 23.95], [0.7, 5.44, 24.74], [3.12, 0.43, 24.66], [1.66, 2.79, 25.4], [0.12, 3.84, 25.5], [4.68, 7.51, 6.87], [3.18, 14.0, 7.04], [1.65, 11.74, 7.84], [4.06, 9.11, 7.6], [0.88, 14.59, 8.43], [2.24, 13.15, 8.82], [2.48, 9.63, 9.08], [3.62, 11.01, 9.66], [0.72, 12.85, 10.26], [3.12, 8.18, 10.17], [1.24, 10.01, 10.72], [0.12, 11.42, 11.33], [4.64, 7.61, 11.49], [3.52, 13.79, 12.04], [1.73, 11.89, 12.59], [4.12, 9.01, 12.66], [1.16, 14.71, 13.16], [2.28, 13.3, 13.71], [2.5, 9.5, 13.93], [3.62, 10.91, 14.48], [0.66, 12.81, 14.97], [3.04, 8.09, 15.05], [1.23, 9.99, 15.55], [0.11, 11.4, 16.1], [4.67, 7.6, 16.32], [3.54, 13.79, 16.86], [1.73, 11.89, 17.36], [4.12, 9.01, 17.44], [1.16, 14.71, 17.94], [2.28, 13.3, 18.49], [2.5, 9.5, 18.7], [3.62, 10.91, 19.25], [0.66, 12.81, 19.75], [3.04, 8.09, 19.83], [1.27, 10.01, 20.38], [0.12, 11.42, 20.92], [4.68, 7.63, 21.06], [3.53, 13.81, 21.71], [1.63, 12.0, 22.27], [4.07, 9.06, 22.13], [1.14, 14.84, 22.79], [2.27, 13.44, 23.36], [2.53, 9.36, 23.55], [3.89, 10.81, 23.93], [0.73, 12.91, 24.84], [3.13, 7.96, 24.55], [1.6, 10.19, 25.35], [0.09, 11.29, 25.51], [3.3, 0.83, 39.21], [3.43, 2.26, 39.21], [3.05, 0.99, 35.62], [4.28, 1.73, 35.62], [3.65, 0.59, 32.16], [3.78, 2.03, 32.16], [3.42, 0.71, 28.69], [4.65, 1.44, 28.69], [2.28, 3.0, 39.21], [2.41, 4.44, 39.21], [2.03, 3.16, 35.62], [3.26, 3.9, 35.62], [2.63, 2.76, 32.15], [2.76, 4.2, 32.15], [2.39, 2.87, 28.71], [3.63, 3.61, 28.72], [1.26, 5.17, 39.21], [1.39, 6.61, 39.21], [1.0, 5.34, 35.62], [2.24, 6.07, 35.62], [1.6, 4.93, 32.15], [1.74, 6.37, 32.15], [1.37, 5.05, 28.69], [2.6, 5.79, 28.68], [0.92, 0.83, 39.21], [1.04, 2.26, 39.21], [0.66, 0.99, 35.62], [1.9, 1.73, 35.62], [1.26, 0.59, 32.16], [1.39, 2.03, 32.16], [1.03, 0.71, 28.69], [2.26, 1.44, 28.69], [4.67, 3.0, 39.21], [0.02, 4.44, 39.21], [4.41, 3.16, 35.62], [0.87, 3.9, 35.62], [0.24, 2.76, 32.15], [0.37, 4.2, 32.15], [0.01, 2.87, 28.72], [1.24, 3.61, 28.71], [3.64, 5.17, 39.21], [3.77, 6.61, 39.21], [3.39, 5.34, 35.62], [4.63, 6.07, 35.62], [3.99, 4.93, 32.15], [4.12, 6.37, 32.15], [3.75, 5.05, 28.7], [0.22, 5.79, 28.68], [2.62, 7.34, 39.21], [2.75, 8.78, 39.21], [2.37, 7.51, 35.62], [3.6, 8.24, 35.62], [2.97, 7.1, 32.15], [3.1, 8.54, 32.15], [2.73, 7.22, 28.66], [3.97, 7.95, 28.66], [1.6, 9.51, 39.21], [1.73, 10.95, 39.21], [1.34, 9.68, 35.62], [2.58, 10.41, 35.62], [1.95, 9.27, 32.15], [2.08, 10.71, 32.15], [1.71, 9.39, 28.68], [2.95, 10.13, 28.68], [0.23, 7.34, 39.21], [0.36, 8.78, 39.21], [4.75, 7.51, 35.62], [1.21, 8.24, 35.62], [0.58, 7.1, 32.15], [0.72, 8.54, 32.15], [0.35, 7.22, 28.67], [1.58, 7.95, 28.66], [3.99, 9.51, 39.21], [4.12, 10.95, 39.21], [3.73, 9.68, 35.62], [0.19, 10.41, 35.62], [4.34, 9.27, 32.15], [4.47, 10.71, 32.15], [4.1, 9.39, 28.67], [0.56, 10.12, 28.7], [2.96, 11.68, 39.21], [3.09, 13.12, 39.21], [2.71, 11.85, 35.62], [3.94, 12.59, 35.62], [3.31, 11.44, 32.15], [3.44, 12.88, 32.15], [3.08, 11.56, 28.7], [4.31, 12.3, 28.71], [1.94, 13.86, 39.21], [2.07, 0.09, 39.21], [1.68, 14.02, 35.62], [2.92, 14.76, 35.62], [2.29, 13.62, 32.15], [2.42, 15.05, 32.16], [2.05, 13.73, 28.68], [3.29, 14.47, 28.68], [0.57, 11.68, 39.21], [0.7, 13.12, 39.21], [0.32, 11.85, 35.62], [1.55, 12.59, 35.62], [0.93, 11.44, 32.15], [1.05, 12.88, 32.15], [0.69, 11.56, 28.71], [1.92, 12.3, 28.69], [4.33, 13.86, 39.21], [4.46, 0.09, 39.21], [4.07, 14.02, 35.62], [0.53, 14.76, 35.62], [4.68, 13.62, 32.16], [0.03, 15.05, 32.16], [4.44, 13.74, 28.69], [0.9, 14.47, 28.68]], "relaxed_positions_A": [[4.68, 15.11, 6.87], [3.18, 6.4, 7.04], [1.65, 4.14, 7.84], [4.06, 1.51, 7.6], [0.88, 6.99, 8.43], [2.24, 5.55, 8.82], [2.48, 2.03, 9.08], [3.62, 3.41, 9.66], [0.72, 5.25, 10.26], [3.12, 0.58, 10.17], [1.24, 2.41, 10.72], [0.12, 3.82, 11.33], [4.64, 0.01, 11.49], [3.52, 6.19, 12.04], [1.73, 4.29, 12.59], [4.12, 1.41, 12.66], [1.16, 7.11, 13.16], [2.28, 5.7, 13.71], [2.5, 1.9, 13.93], [3.62, 3.31, 14.48], [0.66, 5.21, 14.97], [3.04, 0.49, 15.05], [1.23, 2.39, 15.55], [0.11, 3.8, 16.1], [4.67, 0.0, 16.32], [3.54, 6.19, 16.86], [1.73, 4.29, 17.36], [4.12, 1.41, 17.44], [1.16, 7.11, 17.94], [2.28, 5.7, 18.49], [2.5, 1.9, 18.7], [3.62, 3.31, 19.25], [0.66, 5.21, 19.75], [3.04, 0.49, 19.83], [1.26, 2.4, 20.38], [0.13, 3.82, 20.92], [4.64, 0.02, 21.1], [3.59, 6.21, 21.69], [1.67, 4.4, 22.24], [4.03, 1.44, 22.16], [1.22, 7.25, 22.68], [2.31, 5.84, 23.3], [2.57, 1.8, 23.61], [3.94, 3.23, 23.94], [0.69, 5.43, 24.72], [3.14, 0.46, 24.67], [1.63, 2.78, 25.37], [0.11, 3.84, 25.48], [4.68, 7.51, 6.87], [3.18, 14.0, 7.04], [1.65, 11.74, 7.84], [4.06, 9.11, 7.6], [0.88, 14.59, 8.43], [2.24, 13.15, 8.82], [2.48, 9.63, 9.08], [3.62, 11.01, 9.66], [0.72, 12.85, 10.26], [3.12, 8.18, 10.17], [1.24, 10.01, 10.72], [0.12, 11.42, 11.33], [4.64, 7.61, 11.49], [3.52, 13.79, 12.04], [1.73, 11.89, 12.59], [4.12, 9.01, 12.66], [1.16, 14.71, 13.16], [2.28, 13.3, 13.71], [2.5, 9.5, 13.93], [3.62, 10.91, 14.48], [0.66, 12.81, 14.97], [3.04, 8.09, 15.05], [1.23, 9.99, 15.55], [0.11, 11.4, 16.1], [4.67, 7.6, 16.32], [3.54, 13.79, 16.86], [1.73, 11.89, 17.36], [4.12, 9.01, 17.44], [1.16, 14.71, 17.94], [2.28, 13.3, 18.49], [2.5, 9.5, 18.7], [3.62, 10.91, 19.25], [0.66, 12.81, 19.75], [3.04, 8.09, 19.83], [1.26, 10.0, 20.38], [0.12, 11.41, 20.9], [4.67, 7.63, 21.06], [3.55, 13.8, 21.7], [1.65, 11.98, 22.26], [4.07, 9.05, 22.14], [1.17, 14.82, 22.74], [2.27, 13.42, 23.32], [2.54, 9.37, 23.53], [3.88, 10.83, 23.91], [0.71, 12.92, 24.79], [3.13, 8.02, 24.58], [1.58, 10.23, 25.32], [0.08, 11.31, 25.48], [3.11, 0.89, 39.05], [3.24, 2.33, 39.05], [2.86, 1.06, 35.46], [4.09, 1.79, 35.46], [3.64, 0.57, 32.1], [3.77, 2.01, 32.1], [3.42, 0.72, 28.71], [4.65, 1.45, 28.73], [2.09, 3.07, 39.05], [2.22, 4.5, 39.05], [1.84, 3.23, 35.46], [3.07, 3.97, 35.46], [2.62, 2.75, 32.1], [2.75, 4.18, 32.1], [2.4, 2.89, 28.73], [3.63, 3.62, 28.75], [1.07, 5.24, 39.05], [1.2, 6.67, 39.05], [0.81, 5.4, 35.46], [2.05, 6.14, 35.46], [1.6, 4.92, 32.1], [1.73, 6.35, 32.1], [1.38, 5.06, 28.71], [2.61, 5.79, 28.7], [0.73, 0.89, 39.05], [0.85, 2.33, 39.05], [0.47, 1.06, 35.46], [1.71, 1.79, 35.46], [1.26, 0.57, 32.1], [1.38, 2.01, 32.1], [1.03, 0.71, 28.72], [2.26, 1.45, 28.72], [4.48, 3.07, 39.05], [-0.17, 4.5, 39.05], [4.22, 3.23, 35.46], [0.68, 3.97, 35.46], [0.23, 2.74, 32.1], [0.37, 4.18, 32.1], [0.01, 2.88, 28.74], [1.24, 3.62, 28.74], [3.45, 5.24, 39.05], [3.58, 6.67, 39.05], [3.2, 5.4, 35.46], [4.43, 6.14, 35.46], [3.99, 4.91, 32.1], [4.12, 6.35, 32.1], [3.77, 5.06, 28.72], [0.22, 5.8, 28.7], [2.43, 7.41, 39.05], [2.56, 8.85, 39.05], [2.18, 7.57, 35.46], [3.41, 8.31, 35.46], [2.97, 7.08, 32.09], [3.09, 8.52, 32.09], [2.74, 7.23, 28.69], [3.98, 7.96, 28.69], [1.41, 9.58, 39.05], [1.54, 11.02, 39.05], [1.15, 9.75, 35.46], [2.39, 10.48, 35.46], [1.94, 9.26, 32.1], [2.07, 10.69, 32.1], [1.72, 9.4, 28.7], [2.95, 10.14, 28.71], [0.04, 7.41, 39.05], [0.17, 8.85, 39.05], [4.56, 7.57, 35.46], [1.02, 8.31, 35.46], [0.58, 7.09, 32.1], [0.7, 8.52, 32.09], [0.36, 7.23, 28.69], [1.59, 7.96, 28.69], [3.8, 9.58, 39.05], [3.92, 11.02, 39.05], [3.54, 9.75, 35.46], [0.0, 10.48, 35.46], [4.32, 9.26, 32.1], [4.46, 10.69, 32.1], [4.1, 9.4, 28.7], [0.56, 10.13, 28.72], [2.77, 11.75, 39.05], [2.9, 13.19, 39.05], [2.52, 11.92, 35.46], [3.75, 12.65, 35.46], [3.3, 11.43, 32.1], [3.44, 12.87, 32.1], [3.08, 11.57, 28.73], [4.32, 12.31, 28.74], [1.75, 13.92, 39.05], [1.88, 0.16, 39.05], [1.49, 14.09, 35.46], [2.73, 14.82, 35.46], [2.28, 13.6, 32.1], [2.41, 15.03, 32.1], [2.06, 13.75, 28.71], [3.29, 14.48, 28.71], [0.38, 11.75, 39.05], [0.51, 13.19, 39.05], [0.13, 11.92, 35.46], [1.36, 12.65, 35.46], [0.91, 11.43, 32.1], [1.05, 12.87, 32.1], [0.7, 11.57, 28.74], [1.93, 12.31, 28.72], [4.14, 13.92, 39.05], [4.27, 0.16, 39.05], [3.88, 14.09, 35.46], [0.34, 14.82, 35.46], [4.67, 13.6, 32.1], [0.02, 15.04, 32.1], [4.45, 13.74, 28.72], [0.9, 14.48, 28.71]], "largest_force_eV_per_A": 0.169}, "notes_on_the_results": {"warnings": ["TeO₂'s bare levels, and so the dipole, are those of its partly filled plane, and may be far from a real surface's. So may the line-up, where the crystals hardly bond.", "C has few states at its Fermi level, which its faces, strain or doping can therefore move, and it's calculated without spin–orbit coupling."]}, "run_times": ["structure search with the learned potential PET-MAD and D3 (208 atoms): 906 s on 16 vCPUs (AMD EPYC).", "r²SCAN+rVV10 potentials and edges of a bulk crystal in our DFT code (12 atoms): 5 s on 16 vCPUs (AMD EPYC).", "HSE06 band edges of a bulk crystal in our DFT code (12 atoms): 10 s on 16 vCPUs (AMD EPYC).", "r²SCAN+rVV10 relaxation of a slab in our DFT code, 3 runs (96 to 208 atoms): 130 to 770 s each on 16 vCPUs (AMD EPYC, Intel Xeon).", "r²SCAN+rVV10 single point of a slab in our DFT code (208 atoms): 431 s on 60 vCPUs (Intel Xeon).", "r²SCAN+rVV10 single point of a slab in our DFT code, 2 runs (96 to 112 atoms): 100 to 214 s each on 16 vCPUs (AMD EPYC)."]}